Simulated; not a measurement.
{"material": "Im-3m Mo(100) on Pnma SrIn₂O₄(001)", "family": "metals on semiconductors and insulators", "design": {"substrate": "SrIn2O4", "film": "Mo", "fit": 1}, "method": "One abrupt interface between two stoichiometric slabs in vacuum, at 0 K, with the film strained to the substrate. Indices are on the axes of each space group's standard setting. Each crystal was relaxed beforehand in r²SCAN+rVV10 in VASP. The learned potential PET-MAD ranked its faces and endings, and with D3 chose the arrangement, and but for magnetic metals and some other magnets set the film's thinning and inner displacements and each slab's far face, which DFT holds as they are. r²SCAN+rVV10 in our DFT code (PAW, 480 eV, dipole correction) relaxed up to 6 Å on each side of the interface, and the same atoms of each slab alone, for up to three pairs of endings. The values are those of the pair with the highest work of separation less the cost of its two cuts, which is the potential's less what the bare slabs gain in DFT. Band edges are those of the unstrained bulk crystals in HSE06, plus any spin–orbit shift from r²SCAN in VASP, lined up by the atoms' potentials in each slab's middle, and followed to the interface along any field there.", "check_against_measurements": {"summary": "The barriers were compared with published measurements on 249 pairs, whatever face was measured and with a pair's two barriers related by its measured gap, and were 0.45 eV off for electrons and 0.53 for holes (root mean square), with the largest misses on wide gaps. Their differences between two substrates under one metal beat predicting none, though for electrons only narrowly without the gaps of over 5 eV, but those between two metals on one substrate didn't: they were 0.44 eV off against 0.38, though 70% of those measured at 0.2 eV or more had the right sign. The works were compared with those of 62 pairs, mostly from liquid drops on ceramics or glass and then raised by 28% (the median by which the solid metals' calculated surface energies exceed their liquids' measured surface tensions), and were 0.76 J/m² too high on average, most of all on nitrides, SiC and diamond, and their differences were worse than predicting none (1.04 against 0.54 J/m²). The dipole is unchecked. Where two metals' barriers were calculated to differ by 0.65 eV or more, the measured difference was typically a third of that, so a ranking of metals is the calculation's, and may not hold in real contacts. The 25 electron barriers that were calculated at 0.6 eV or less, with 1.5 eV or more for holes, were 0.5 eV too low on average. About a fifth of the library was added after this comparison: most of its magnets, ordered alloys and semimetals, every crystal of over 24 atoms, and those with Pr, Nd or a noble gas. Eleven electron barriers with those metals, seven of them Cr's, were then 0.77 eV off, or 0.43 without Cr on BN, which was 2.2 eV too low. Three more were stopped unfinished.", "properties": {"electron barrier": {"bar": "missed, with an error in a change of substrate of 0.63 eV, against a bar of 0.40 and 1.31 for predicting no change", "least_change_taken_as_resolved": "0.65 eV"}, "hole barrier": {"bar": "missed, with an error in a change of substrate of 0.80 eV, against a bar of 0.40 and 1.71 for predicting no change", "least_change_taken_as_resolved": "0.8 eV"}}, "failed": {"a barrier's change between two metals on one substrate": "an error of 0.44 eV, against a bar of 0.40 and 0.38 for predicting no change", "work of separation": "an error in a change of 1.04 J/m², against a bar of 0.45 and 0.54 for predicting no change"}}, "known_limit": "Against measurements of liquid metals on crystals with a gap, this method's works of separation did worse than predicting no change. They are those of ideal, clean faces, and can be many times the measured ones, above all on diamond, SiC and nitrides.", "warnings": ["Only those faces of SrIn₂O₄ that have small cells were tried, so it may have one of lower energy.", "Nothing tests how far the two crystals would react in time, or whether this interface could be grown. Other faces, endings or oxygen contents can give very different values."], "caution": "Some of these results are doubtful; see the notes after them.", "substrate": {"formula": "SrIn2O4", "space_group": "Pnma", "lattice_lengths_A": [9.829, 3.275, 11.516], "face": "(001)", "cells_in_the_ending": 1, "outer_planes_before_relaxing": "O, SrO at 0.7 Å, In₂ at 1.3 Å, O at 1.6 Å", "on_the_relaxed_bare_face": "each element's outermost atom lies at a depth of 0.0 Å for O, 0.7 Å for Sr and 1.0 Å for In", "hse06_gap_eV": 3.49, "r2scan_rvv10_gap_without_spin_orbit_coupling_eV": 2.58, "spin_orbit_coupling_included": true, "bare_ionisation_energy_eV": 6.8, "bare_electron_affinity_eV": 3.31}, "film": {"formula": "Mo", "space_group": "Im-3m", "lattice_lengths_A": [3.149, 3.149, 3.149], "face": "(100)", "cells_in_the_ending": 1, "outer_planes_before_relaxing": "Mo, Mo at 1.6 Å", "note": "The lattice lengths are the unstrained crystal's, and the bare levels the strained film's.", "bare_work_function_eV": 3.91}, "fit": "3 cells of Mo(100) on 1 of SrIn₂O₄(001), with [001] along [010], in 32.2 Å² and 80 atoms; the film is strained by +4.0% and +4.0% in the plane and −2.4% along its normal", "values": {"electron_barrier_eV": 0.03, "hole_barrier_eV": 3.46, "work_of_separation_J_per_m2": 2.35, "shortest_distance_across_A": 2.11, "interface_dipole_eV": 0.57}, "standard_errors": {"electron_barrier_eV": 0.2, "hole_barrier_eV": 0.2, "interface_dipole_eV": 0.2}, "definitions": {"electron_barrier_eV": "The substrate's conduction edge less the Fermi level.", "hole_barrier_eV": "The Fermi level less the substrate's valence edge.", "work_of_separation_J_per_m2": "The energy to part the interface into two relaxed slabs, with the film still strained.", "shortest_distance_across_A": "The shortest distance between an atom of the substrate and one of the film.", "interface_dipole_eV": "How far joining raises the film's levels against the substrate's, from where a common vacuum level puts them.", "standard_errors": "Rough allowances for tied endings, a field in a slab, charge in r²SCAN's bands or a semimetal's gap on the k-mesh. They aren't statistical, and leave out the method's own error."}, "search": ["the learned potential PET-MAD, with D3's dispersion, relaxed 32 placings, and has a work of separation of 2.53 J/m² for this one", "SrIn₂O₄ ends, before relaxing and in one cell of its face, in O, SrO at 0.7 Å, In₂ at 1.3 Å, O at 1.6 Å"], "other_endings": [], "bonding": "shortest distance across 2.11 Å (Mo–O, the film's atom first); contacts within 1.17 times their covalent radii and 0.7 Å of both atoms' shortest: Mo–O 9.3 per nm² at 2.11–2.40 Å, Mo–In 6.2 per nm² at 3.16–3.20 Å, Mo–Sr 9.3 per nm² at 3.28–3.70 Å", "structure": {"cell_A": [[3.275, 0.0, 0.0], [0.0, 9.829, 0.0], [0.0, 0.0, 48.0]], "symbols": "O O Sr In In O O O O In In Sr O O O O Sr In In O O O O In In Sr O O O O Sr In In O O O O In In Sr O O O O Sr In In O O O O In In Sr O O Mo Mo Mo Mo Mo Mo Mo Mo Mo Mo Mo Mo Mo Mo Mo Mo Mo Mo Mo Mo Mo Mo Mo Mo", "substrate_atoms": 56, "positions_from_the_learned_potential_A": [[0.82, 9.71, 7.09], [2.46, 2.83, 7.7], [0.82, 7.48, 7.84], [0.82, 4.0, 8.2], [2.46, 0.72, 8.07], [2.45, 5.59, 8.29], [2.46, 8.48, 9.3], [0.82, 1.16, 9.69], [0.82, 4.18, 10.3], [0.82, 9.05, 10.67], [2.46, 5.62, 10.67], [2.46, 2.37, 11.14], [0.82, 6.92, 11.32], [2.46, 9.59, 11.96], [2.46, 4.69, 12.67], [0.82, 2.03, 13.24], [2.46, 7.31, 13.41], [2.46, 0.69, 13.89], [0.82, 4.12, 13.95], [0.82, 9.04, 14.31], [0.82, 6.11, 14.93], [2.46, 3.72, 15.41], [2.46, 0.79, 16.03], [2.46, 5.71, 16.39], [0.82, 9.14, 16.45], [0.82, 2.51, 16.93], [2.46, 7.8, 17.1], [0.82, 5.13, 17.67], [0.82, 0.22, 18.42], [2.46, 2.88, 19.0], [0.82, 7.43, 19.17], [0.82, 4.23, 19.65], [2.46, 0.8, 19.7], [2.46, 5.71, 20.07], [2.46, 8.64, 20.69], [0.82, 1.19, 21.17], [0.82, 4.12, 21.79], [0.82, 9.03, 22.15], [2.46, 5.6, 22.21], [2.46, 2.4, 22.68], [0.82, 6.95, 22.85], [2.46, 9.61, 23.43], [2.45, 4.68, 24.12], [0.82, 1.99, 24.87], [2.45, 7.38, 24.9], [2.46, 0.64, 25.48], [0.81, 4.12, 25.31], [0.83, 9.12, 26.04], [0.81, 6.09, 26.32], [2.45, 3.72, 26.73], [2.47, 0.76, 27.91], [2.43, 5.66, 27.72], [0.83, 9.13, 28.35], [0.84, 2.56, 28.12], [2.47, 7.64, 28.44], [0.77, 4.8, 28.96], [0.86, 5.96, 40.91], [2.49, 7.6, 39.65], [0.86, 5.96, 38.03], [2.49, 7.59, 36.54], [0.86, 5.95, 34.99], [2.5, 7.62, 33.54], [0.86, 6.01, 31.95], [2.49, 7.57, 30.55], [0.86, 2.69, 40.91], [2.49, 4.32, 39.65], [0.86, 2.68, 38.03], [2.49, 4.32, 36.54], [0.85, 2.67, 34.96], [2.5, 4.29, 33.49], [0.83, 2.64, 31.82], [2.59, 4.46, 30.54], [0.86, 9.24, 40.91], [2.49, 1.04, 39.65], [0.86, 9.24, 38.03], [2.49, 1.04, 36.54], [0.85, 9.25, 34.94], [2.49, 1.05, 33.47], [0.86, 9.22, 31.78], [2.49, 0.99, 30.46]], "relaxed_positions_A": [[0.82, 9.71, 7.09], [2.46, 2.83, 7.7], [0.82, 7.48, 7.84], [0.82, 4.0, 8.2], [2.46, 0.72, 8.07], [2.45, 5.59, 8.29], [2.46, 8.48, 9.3], [0.82, 1.16, 9.69], [0.82, 4.18, 10.3], [0.82, 9.05, 10.67], [2.46, 5.62, 10.67], [2.46, 2.37, 11.14], [0.82, 6.92, 11.32], [2.46, 9.59, 11.96], [2.46, 4.69, 12.67], [0.82, 2.03, 13.24], [2.46, 7.31, 13.41], [2.46, 0.69, 13.89], [0.82, 4.12, 13.95], [0.82, 9.04, 14.31], [0.82, 6.11, 14.93], [2.46, 3.72, 15.41], [2.46, 0.79, 16.03], [2.46, 5.71, 16.39], [0.82, 9.14, 16.45], [0.82, 2.51, 16.93], [2.46, 7.8, 17.1], [0.82, 5.13, 17.67], [0.82, 0.22, 18.42], [2.46, 2.88, 19.0], [0.82, 7.43, 19.17], [0.82, 4.23, 19.65], [2.46, 0.8, 19.7], [2.46, 5.71, 20.07], [2.46, 8.64, 20.69], [0.82, 1.19, 21.17], [0.82, 4.12, 21.79], [0.82, 9.03, 22.15], [2.46, 5.6, 22.21], [2.46, 2.4, 22.68], [0.82, 6.95, 22.85], [2.46, 9.61, 23.43], [2.45, 4.68, 24.11], [0.82, 2.01, 24.8], [2.45, 7.4, 24.92], [2.46, 0.66, 25.48], [0.81, 4.13, 25.33], [0.83, 9.09, 25.99], [0.81, 6.09, 26.33], [2.45, 3.75, 26.76], [2.47, 0.83, 27.7], [2.44, 5.7, 27.73], [0.83, 9.2, 28.29], [0.83, 2.58, 28.17], [2.46, 7.68, 28.44], [0.78, 4.85, 29.02], [0.86, 5.98, 40.92], [2.5, 7.61, 39.66], [0.86, 5.97, 38.04], [2.49, 7.61, 36.56], [0.86, 5.97, 35.01], [2.5, 7.65, 33.54], [0.87, 6.05, 31.99], [2.49, 7.59, 30.55], [0.86, 2.7, 40.92], [2.5, 4.33, 39.66], [0.86, 2.7, 38.04], [2.49, 4.33, 36.56], [0.85, 2.69, 34.98], [2.5, 4.31, 33.49], [0.82, 2.63, 31.87], [2.57, 4.47, 30.58], [0.86, 9.25, 40.92], [2.5, 1.06, 39.66], [0.86, 9.25, 38.04], [2.49, 1.06, 36.56], [0.85, 9.27, 34.99], [2.49, 1.06, 33.49], [0.86, 9.22, 31.89], [2.5, 0.95, 30.51]], "largest_force_eV_per_A": 0.051}, "notes_on_the_results": {"warnings": ["The Fermi level has reached r²SCAN's own conduction band, whose carriers hold it back, so the barriers are less sure. The edges are read just behind the relaxed atoms."]}, "run_times": ["structure search with the learned potential PET-MAD and D3 (80 atoms): 146 s on 16 vCPUs (AMD EPYC).", "r²SCAN+rVV10 potentials and edges of a bulk crystal in our DFT code (28 atoms): 10 s on 16 vCPUs (AMD EPYC).", "HSE06 band edges of a bulk crystal in our DFT code (28 atoms): 8 s on 60 vCPUs (AMD EPYC).", "r²SCAN+rVV10 relaxation of a slab in our DFT code, 3 runs (24 to 80 atoms): 24 to 341 s each on 16 vCPUs (AMD EPYC).", "r²SCAN+rVV10 single point of a slab in our DFT code, 3 runs (24 to 80 atoms): 16 to 230 s each on 16 vCPUs (AMD EPYC, Intel Xeon)."]}